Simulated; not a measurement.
{"formula": "LaMgZn5", "space_group": "Pnma", "property": "plasma frequency and Fermi velocity", "method": {"name": "r²SCAN", "program": "The DFT code and BoltzTraP2 26.3.1", "known_error": "In our tests on 28 metals, its plasma frequencies missed the measured ones by 13% in the median and were mostly too high, most of all in the magnets Fe and FeSn, at 1.7 and 2.6 times the measured."}, "notes": ["BoltzTraP2 interpolated the bands from 3501 irreducible k-points. The sums over the Fermi surface are at 300 K, without spin–orbit coupling. The plasma frequency is Drude's, unscreened. All electrons are taken to have one mean free path λ, which isn't calculated. Correlations that make electrons heavier are left out."], "structure": {"cell": {"a": 8.863, "b": 5.212, "c": 11.001}, "sites": [["La", "4c", 0.2349, 0.25, 0.0584], ["Mg", "4c", 0.3603, 0.25, 0.3593], ["Zn", "4c", 0.0774, 0.25, 0.5219], ["Zn", "4c", 0.1972, 0.25, 0.7436], ["Zn", "4c", 0.4565, 0.25, 0.6081], ["Zn", "8d", 0.0685, 0.0092, 0.3138]], "relaxed_in": "r²SCAN", "starting_structure": "a guess, made by putting other elements into another crystal's structure, and relaxing or resizing it with learned potentials"}, "values": {"plasma_frequency_eV": 3.05, "rms_fermi_velocity_1e5_m_per_s": 3.88, "resistivity_times_mean_free_path_1e-16_ohm_m2": 22.1, "lowest_plasma_frequency_eV": 2.73, "highest_plasma_frequency_eV": 3.45, "resistivity_times_mean_free_path_along_best_axis_1e-16_ohm_m2": 17.8, "resistivity_times_mean_free_path_along_worst_axis_1e-16_ohm_m2": 27.3}, "ground_state": {"method": "r²SCAN", "program": "dft", "energy_above_hull_meV_per_atom": 0, "magnetic_order": "none"}, "notes_on_the_results": {"notes": ["The plasma frequency is 3.45 eV along c, 2.93 along a and 2.73 along b, with a root mean square of 3.05. On their own k-mesh, these sums have 0.43 states per eV and atom at the Fermi level.", "The resistivity times λ is 17.8 × 10⁻¹⁶ Ω m² along c, 23.4 along a and 27.3 along b, with a harmonic mean of 22.1."]}, "run_times": {"this_property": ["r²SCAN single point with band energies, 13 runs (28 atoms, 96 k-points): from 20 s (bands at 36 k-points) to 6.3 min (bands at 1,304 k-points) on 16 vCPUs, summing to 33 min.", "BoltzTraP2, band interpolation and Boltzmann transport, 5 runs (28 atoms, 8 bands): from 2 s (36 irreducible k-points) to 11 s (1,304 irreducible k-points) on 4 vCPUs (Intel Xeon), summing to 23 s.", "BoltzTraP2, band interpolation and Boltzmann transport (28 atoms, 8 bands, 3,501 irreducible k-points): 54 s on 32 vCPUs (AMD EPYC).", "Together these used 9.2 vCPU-hours."]}}